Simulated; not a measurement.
{"material": "Pnma SnS(100) on Fm-3m MgO(100)", "family": "junctions of semiconductors and insulators", "design": {"substrate": "MgO", "film": "SnS", "fit": 1}, "method": "One abrupt interface between two stoichiometric slabs in vacuum, at 0 K, with the film strained to the substrate. Indices are on the axes of each space group's standard setting. Each crystal was relaxed beforehand in r²SCAN+rVV10 in VASP. The learned potential PET-MAD ranked its faces and endings, and with D3 chose the arrangement, and but for magnetic metals and some other magnets set the film's thinning and inner displacements and each slab's far face, which DFT holds as they are. r²SCAN+rVV10 in our DFT code (PAW, 480 eV, dipole correction) relaxed up to 6 Å on each side of the interface, and the same atoms of each slab alone, for up to three pairs of endings. The values are those of the pair with the highest work of separation less the cost of its two cuts, which is the potential's less what the bare slabs gain in DFT. Band edges are those of the unstrained bulk crystals in HSE06, plus any spin–orbit shift from r²SCAN in VASP, lined up by the atoms' potentials in each slab's middle, and followed to the interface along any field there.", "check_against_measurements": {"summary": "The valence offsets were compared with published measurements on 103 pairs, whatever face was measured, and the conduction offsets on 40, many of them derived from measured gaps. They were 0.91 and 0.93 eV off (root mean square). Half of the valence offsets were within 0.38 eV, but 19 missed by over 1 eV, and the worst by 3.9 eV. Sorted afterwards, those with a face that is said to be made neutral by a partly filled plane, or with a warning of a field, did no better than predicting no change, and those with a gap of over 6 eV were about 1.2 eV off. The work and the dipole are unchecked. About a fifth of the library was added after this comparison: most of its magnets, ordered alloys and semimetals, every crystal of over 24 atoms, and those with Pr, Nd or a noble gas.", "properties": {"valence offset": {"bar": "missed, with a mean error in a change of 0.92 eV, against a bar of 0.35 and 1.76 for predicting no change", "least_change_taken_as_resolved": "0.95 eV"}, "conduction offset": {"bar": "missed, with a mean error in a change of 0.70 eV, against a bar of 0.35 and 1.42 for predicting no change", "least_change_taken_as_resolved": "0.95 eV"}}}, "known_limit": "Our DFT code often warns that a k-mesh, which is shifted off Γ, lacks the crystal's symmetry. For 107 bulk crystals with that warning, the HSE06 gaps were within 0.1 eV of VASP's. Its effect on the slabs is untested.", "warnings": ["Nothing tests how far the two crystals would react in time, or whether this interface could be grown. Other faces, endings or oxygen contents can give very different values."], "substrate": {"formula": "MgO", "space_group": "Fm-3m", "lattice_lengths_A": [4.185, 4.185, 4.185], "face": "(100)", "cells_in_the_ending": 1, "outer_planes_before_relaxing": "MgO, MgO at 2.1 Å", "on_the_relaxed_bare_face": "each element's outermost atom lies at a depth of 0.0 Å for O and 0.0 Å for Mg", "hse06_gap_eV": 6.69, "r2scan_rvv10_gap_without_spin_orbit_coupling_eV": 5.78, "spin_orbit_coupling_included": false, "bare_ionisation_energy_eV": 6.3, "bare_electron_affinity_eV": -0.39}, "film": {"formula": "SnS", "space_group": "Pnma", "lattice_lengths_A": [11.164, 3.962, 4.426], "face": "(100)", "cells_in_the_ending": 1, "outer_planes_before_relaxing": "Sn, S at 0.3 Å, S at 2.6 Å, Sn at 2.9 Å", "on_the_relaxed_bare_face": "each element's outermost atom lies at a depth of 0.0 Å for Sn and 0.4 Å for S", "note": "The lattice lengths are the unstrained crystal's, and the bare levels the strained film's.", "hse06_gap_eV": 1.23, "r2scan_rvv10_gap_without_spin_orbit_coupling_eV": 1.05, "spin_orbit_coupling_included": true, "bare_ionisation_energy_eV": 4.75, "bare_electron_affinity_eV": 3.53}, "fit": "5 cells of SnS(100) on 10 of MgO(100), with [011] along [011], in 87.6 Å² and 260 atoms; the film is strained by +4.5% and −4.5% in the plane and +0.1% along its normal", "values": {"valence_offset_eV": 1.79, "conduction_offset_eV": -3.67, "work_of_separation_J_per_m2": 0.44, "shortest_distance_across_A": 3.05, "interface_dipole_eV": 0.25, "alignment": "straddling (type I), with the lower conduction edge in SnS and the higher valence edge in SnS"}, "standard_errors": {}, "definitions": {"valence_offset_eV": "The film's valence edge less the substrate's.", "conduction_offset_eV": "The film's conduction edge less the substrate's.", "work_of_separation_J_per_m2": "The energy to part the interface into two relaxed slabs, with the film still strained.", "shortest_distance_across_A": "The shortest distance between an atom of the substrate and one of the film.", "interface_dipole_eV": "How far joining raises the film's levels against the substrate's, from where a common vacuum level puts them."}, "search": ["the learned potential PET-MAD, with D3's dispersion, relaxed 32 placings, and has a work of separation of 0.60 J/m² for this one", "MgO ends, before relaxing and in one cell of its face, in MgO, MgO at 2.1 Å", "SnS ends, before relaxing and in one cell of its face, in Sn, S at 0.3 Å, S at 2.6 Å, Sn at 2.9 Å"], "other_endings": [], "bonding": "shortest distance across 3.05 Å (Sn–Mg, the film's atom first); contacts within 1.17 times their covalent radii and 0.7 Å of both atoms' shortest: Sn–Mg 4.6 per nm² at 3.05–3.19 Å", "structure": {"cell_A": [[5.918, 0.0, 0.0], [0.0, 14.795, 0.0], [0.0, 0.0, 53.76]], "symbols": "Mg O Mg O Mg O Mg O Mg O Mg O Mg O Mg O Mg O Mg O Mg O Mg O Mg O Mg O Mg O Mg O Mg O Mg O Mg O Mg O Mg O Mg O Mg O Mg O Mg O Mg O Mg O Mg O Mg O Mg O Mg O Mg O Mg O Mg O Mg O Mg O Mg O Mg O Mg O Mg O Mg O Mg O Mg O Mg O Mg O Mg O Mg O Mg O Mg O Mg O Mg O Mg O Mg O Mg O Mg O Mg O Mg O Mg O Mg O Mg O Mg O Mg O Mg O Mg O Mg O Mg O Mg O Mg O Mg O Mg O Mg O Mg O Mg O Mg O Mg O Mg O Mg O Mg O Mg O Mg O Mg O Mg O Mg O Mg O Mg O Mg O Mg O Mg O Mg O Mg O Sn S S Sn Sn S S Sn Sn S S Sn Sn S S Sn Sn S S Sn Sn S S Sn Sn S S Sn Sn S S Sn Sn S S Sn Sn S S Sn Sn S S Sn Sn S S Sn Sn S S Sn Sn S S Sn Sn S S Sn Sn S S Sn Sn S S Sn Sn S S Sn Sn S S Sn Sn S S Sn", "substrate_atoms": 180, "positions_from_the_learned_potential_A": [[5.92, 14.8, 7.21], [1.48, 1.48, 7.19], [1.48, 1.48, 9.29], [5.92, 14.79, 9.31], [2.96, 2.96, 11.39], [1.48, 1.48, 11.41], [1.48, 1.48, 13.49], [0.0, 2.96, 13.49], [0.0, 0.0, 15.58], [1.48, 1.48, 15.58], [1.48, 1.48, 17.67], [2.96, 0.0, 17.67], [0.0, 0.0, 19.78], [1.48, 1.48, 19.75], [1.49, 1.48, 21.88], [0.01, 14.8, 21.84], [0.01, 0.01, 23.96], [1.5, 1.47, 23.95], [5.92, 2.96, 7.21], [1.48, 4.44, 7.19], [1.48, 4.44, 9.29], [5.92, 2.96, 9.31], [2.96, 5.92, 11.39], [1.48, 4.44, 11.41], [1.48, 4.44, 13.49], [0.0, 5.92, 13.49], [0.0, 2.96, 15.58], [1.48, 4.44, 15.58], [1.48, 4.44, 17.67], [2.96, 2.96, 17.67], [0.0, 2.96, 19.78], [1.48, 4.44, 19.75], [1.47, 4.44, 21.88], [0.0, 2.96, 21.85], [0.01, 2.96, 24.03], [1.46, 4.44, 23.95], [5.92, 5.92, 7.21], [1.48, 7.4, 7.19], [1.48, 7.4, 9.29], [5.92, 5.92, 9.31], [2.96, 8.88, 11.39], [1.48, 7.4, 11.41], [1.48, 7.4, 13.49], [0.0, 8.88, 13.49], [0.0, 5.92, 15.58], [1.48, 7.4, 15.58], [1.48, 7.4, 17.67], [2.96, 5.92, 17.67], [5.91, 5.92, 19.78], [1.48, 7.4, 19.75], [1.47, 7.39, 21.87], [5.91, 5.92, 21.84], [5.89, 5.93, 23.93], [1.46, 7.4, 23.94], [5.92, 8.88, 7.21], [1.48, 10.36, 7.19], [1.48, 10.36, 9.29], [5.92, 8.88, 9.31], [2.96, 11.84, 11.39], [1.48, 10.36, 11.41], [1.48, 10.36, 13.49], [5.92, 11.84, 13.49], [0.0, 8.88, 15.58], [1.48, 10.36, 15.58], [1.48, 10.36, 17.67], [2.96, 8.88, 17.67], [5.92, 8.88, 19.78], [1.48, 10.36, 19.75], [1.48, 10.36, 21.87], [5.91, 8.88, 21.84], [5.91, 8.87, 23.99], [1.48, 10.36, 23.92], [5.92, 11.84, 7.21], [1.48, 13.32, 7.19], [1.48, 13.32, 9.29], [5.92, 11.84, 9.31], [2.96, 14.8, 11.39], [1.48, 13.32, 11.41], [1.48, 13.32, 13.49], [0.0, 14.8, 13.49], [5.92, 11.84, 15.58], [1.48, 13.32, 15.58], [1.48, 13.32, 17.67], [2.96, 11.84, 17.67], [0.0, 11.84, 19.78], [1.49, 13.32, 19.75], [1.5, 13.32, 21.88], [0.01, 11.84, 21.84], [0.03, 11.84, 23.94], [1.51, 13.31, 23.95], [2.96, 14.8, 7.21], [4.44, 1.48, 7.19], [4.44, 1.48, 9.29], [2.96, 14.79, 9.31], [5.92, 2.96, 11.39], [4.44, 1.48, 11.41], [4.44, 1.48, 13.49], [2.96, 2.96, 13.49], [2.96, 0.0, 15.58], [4.44, 1.48, 15.58], [4.44, 1.48, 17.67], [5.92, 0.0, 17.67], [2.96, 0.0, 19.78], [4.44, 1.48, 19.75], [4.45, 1.48, 21.88], [2.97, 0.0, 21.85], [2.99, 14.79, 24.01], [4.45, 1.48, 23.95], [2.96, 2.96, 7.21], [4.44, 4.44, 7.19], [4.44, 4.44, 9.29], [2.96, 2.96, 9.31], [5.92, 5.92, 11.39], [4.44, 4.44, 11.41], [4.44, 4.44, 13.49], [2.96, 5.92, 13.49], [2.96, 2.96, 15.58], [4.44, 4.44, 15.58], [4.44, 4.44, 17.67], [5.92, 2.96, 17.67], [2.96, 2.96, 19.78], [4.44, 4.44, 19.75], [4.43, 4.44, 21.88], [2.96, 2.96, 21.84], [2.95, 2.97, 23.94], [4.43, 4.44, 23.95], [2.96, 5.92, 7.21], [4.44, 7.4, 7.19], [4.44, 7.4, 9.29], [2.96, 5.92, 9.31], [5.92, 8.88, 11.39], [4.44, 7.4, 11.41], [4.44, 7.4, 13.49], [2.96, 8.88, 13.49], [2.96, 5.92, 15.58], [4.44, 7.4, 15.58], [4.44, 7.4, 17.67], [5.92, 5.92, 17.67], [2.96, 5.92, 19.78], [4.43, 7.4, 19.75], [4.43, 7.4, 21.87], [2.95, 5.92, 21.84], [2.94, 5.91, 24.03], [4.41, 7.4, 23.94], [2.96, 8.88, 7.21], [4.44, 10.36, 7.19], [4.44, 10.36, 9.29], [2.96, 8.88, 9.31], [5.92, 11.84, 11.39], [4.44, 10.36, 11.41], [4.44, 10.36, 13.49], [2.96, 11.84, 13.49], [2.96, 8.88, 15.58], [4.44, 10.36, 15.58], [4.44, 10.36, 17.67], [5.92, 8.88, 17.67], [2.96, 8.88, 19.78], [4.44, 10.36, 19.75], [4.45, 10.36, 21.87], [2.96, 8.88, 21.83], [2.95, 8.88, 23.93], [4.45, 10.35, 23.94], [2.96, 11.84, 7.21], [4.44, 13.32, 7.19], [4.44, 13.32, 9.29], [2.96, 11.84, 9.31], [5.92, 14.8, 11.39], [4.44, 13.32, 11.41], [4.44, 13.32, 13.49], [2.96, 14.8, 13.49], [2.96, 11.84, 15.58], [4.44, 13.32, 15.58], [4.44, 13.32, 17.67], [5.92, 11.84, 17.67], [2.96, 11.84, 19.78], [4.44, 13.32, 19.75], [4.45, 13.32, 21.88], [2.97, 11.84, 21.84], [2.97, 11.83, 23.98], [4.47, 13.3, 23.94], [4.85, 13.64, 46.57], [2.3, 13.26, 46.19], [5.25, 13.28, 44.0], [1.89, 13.64, 43.64], [4.02, 14.35, 40.98], [0.66, 14.73, 40.63], [3.61, 14.73, 38.39], [1.06, 14.35, 38.03], [4.85, 13.66, 35.39], [2.3, 13.29, 35.04], [5.25, 13.29, 32.79], [1.89, 13.66, 32.44], [3.87, 14.41, 29.73], [0.53, 14.75, 29.42], [3.41, 14.75, 27.09], [0.84, 14.39, 26.88], [1.3, 1.8, 46.57], [4.66, 1.42, 46.19], [1.7, 1.44, 44.0], [4.25, 1.81, 43.64], [0.47, 2.52, 40.98], [3.02, 2.9, 40.63], [0.06, 2.9, 38.39], [3.43, 2.52, 38.03], [1.3, 1.83, 35.39], [4.66, 1.45, 35.04], [1.7, 1.45, 32.79], [4.26, 1.83, 32.44], [0.41, 2.56, 29.73], [3.02, 2.88, 29.4], [0.03, 2.91, 27.09], [3.36, 2.56, 26.87], [0.12, 7.72, 46.57], [3.48, 7.34, 46.19], [0.51, 7.36, 44.0], [3.07, 7.73, 43.64], [5.2, 8.43, 40.98], [1.84, 8.81, 40.63], [4.79, 8.82, 38.39], [2.24, 8.43, 38.03], [0.11, 7.74, 35.39], [3.48, 7.37, 35.04], [0.52, 7.37, 32.79], [3.07, 7.75, 32.44], [5.29, 8.43, 29.79], [1.95, 8.81, 29.46], [4.96, 8.82, 27.2], [2.36, 8.45, 26.95], [3.67, 4.76, 46.57], [1.11, 4.38, 46.19], [4.07, 4.4, 44.0], [0.7, 4.77, 43.64], [2.84, 5.48, 40.98], [5.39, 5.86, 40.63], [2.43, 5.86, 38.39], [5.79, 5.47, 38.03], [3.66, 4.79, 35.39], [1.11, 4.41, 35.04], [4.07, 4.41, 32.79], [0.7, 4.79, 32.44], [2.91, 5.48, 29.75], [5.51, 5.82, 29.42], [2.58, 5.87, 27.12], [5.88, 5.51, 26.9], [2.48, 10.68, 46.57], [5.85, 10.3, 46.19], [2.88, 10.32, 44.0], [5.44, 10.68, 43.64], [1.65, 11.39, 40.98], [4.21, 11.77, 40.63], [1.24, 11.77, 38.39], [4.61, 11.39, 38.03], [2.48, 10.7, 35.39], [5.85, 10.33, 35.04], [2.89, 10.33, 32.79], [5.44, 10.7, 32.44], [1.56, 11.42, 29.77], [4.12, 11.8, 29.48], [1.1, 11.81, 27.16], [4.47, 11.38, 26.96]], "relaxed_positions_A": [[5.92, 14.8, 7.21], [1.48, 1.48, 7.19], [1.48, 1.48, 9.29], [5.92, 14.79, 9.31], [2.96, 2.96, 11.39], [1.48, 1.48, 11.41], [1.48, 1.48, 13.49], [0.0, 2.96, 13.49], [0.0, 0.0, 15.58], [1.48, 1.48, 15.58], [1.48, 1.48, 17.67], [2.96, 0.0, 17.67], [0.0, 0.0, 19.77], [1.48, 1.48, 19.78], [1.48, 1.48, 21.88], [0.01, 14.8, 21.88], [0.0, 0.01, 23.96], [1.49, 1.47, 23.99], [5.92, 2.96, 7.21], [1.48, 4.44, 7.19], [1.48, 4.44, 9.29], [5.92, 2.96, 9.31], [2.96, 5.92, 11.39], [1.48, 4.44, 11.41], [1.48, 4.44, 13.49], [0.0, 5.92, 13.49], [0.0, 2.96, 15.58], [1.48, 4.44, 15.58], [1.48, 4.44, 17.67], [2.96, 2.96, 17.67], [-0.0, 2.96, 19.78], [1.48, 4.44, 19.77], [1.47, 4.44, 21.88], [-0.0, 2.96, 21.88], [0.0, 2.96, 24.0], [1.46, 4.45, 23.99], [5.92, 5.92, 7.21], [1.48, 7.4, 7.19], [1.48, 7.4, 9.29], [5.92, 5.92, 9.31], [2.96, 8.88, 11.39], [1.48, 7.4, 11.41], [1.48, 7.4, 13.49], [0.0, 8.88, 13.49], [0.0, 5.92, 15.58], [1.48, 7.4, 15.58], [1.48, 7.4, 17.67], [2.96, 5.92, 17.67], [5.91, 5.92, 19.77], [1.48, 7.4, 19.77], [1.47, 7.4, 21.87], [5.91, 5.92, 21.87], [5.89, 5.93, 23.93], [1.47, 7.4, 24.0], [5.92, 8.88, 7.21], [1.48, 10.36, 7.19], [1.48, 10.36, 9.29], [5.92, 8.88, 9.31], [2.96, 11.84, 11.39], [1.48, 10.36, 11.41], [1.48, 10.36, 13.49], [5.92, 11.84, 13.49], [0.0, 8.88, 15.58], [1.48, 10.36, 15.58], [1.48, 10.36, 17.67], [2.96, 8.88, 17.67], [5.92, 8.88, 19.77], [1.48, 10.36, 19.77], [1.48, 10.36, 21.87], [5.91, 8.88, 21.87], [5.91, 8.87, 23.99], [1.48, 10.36, 23.97], [5.92, 11.84, 7.21], [1.48, 13.32, 7.19], [1.48, 13.32, 9.29], [5.92, 11.84, 9.31], [2.96, 14.8, 11.39], [1.48, 13.32, 11.41], [1.48, 13.32, 13.49], [0.0, 14.8, 13.49], [5.92, 11.84, 15.58], [1.48, 13.32, 15.58], [1.48, 13.32, 17.67], [2.96, 11.84, 17.67], [0.0, 11.84, 19.77], [1.48, 13.32, 19.78], [1.49, 13.32, 21.88], [0.01, 11.84, 21.87], [0.03, 11.84, 23.94], [1.5, 13.32, 24.02], [2.96, 14.8, 7.21], [4.44, 1.48, 7.19], [4.44, 1.48, 9.29], [2.96, 14.79, 9.31], [5.92, 2.96, 11.39], [4.44, 1.48, 11.41], [4.44, 1.48, 13.49], [2.96, 2.96, 13.49], [2.96, 0.0, 15.58], [4.44, 1.48, 15.58], [4.44, 1.48, 17.67], [5.92, 0.0, 17.67], [2.96, 0.0, 19.77], [4.44, 1.48, 19.78], [4.44, 1.49, 21.88], [2.97, 0.0, 21.88], [2.99, 14.8, 23.98], [4.44, 1.49, 24.01], [2.96, 2.96, 7.21], [4.44, 4.44, 7.19], [4.44, 4.44, 9.29], [2.96, 2.96, 9.31], [5.92, 5.92, 11.39], [4.44, 4.44, 11.41], [4.44, 4.44, 13.49], [2.96, 5.92, 13.49], [2.96, 2.96, 15.58], [4.44, 4.44, 15.58], [4.44, 4.44, 17.67], [5.92, 2.96, 17.67], [2.96, 2.96, 19.77], [4.44, 4.44, 19.77], [4.43, 4.44, 21.88], [2.96, 2.96, 21.87], [2.94, 2.97, 23.94], [4.43, 4.44, 23.99], [2.96, 5.92, 7.21], [4.44, 7.4, 7.19], [4.44, 7.4, 9.29], [2.96, 5.92, 9.31], [5.92, 8.88, 11.39], [4.44, 7.4, 11.41], [4.44, 7.4, 13.49], [2.96, 8.88, 13.49], [2.96, 5.92, 15.58], [4.44, 7.4, 15.58], [4.44, 7.4, 17.67], [5.92, 5.92, 17.67], [2.96, 5.92, 19.78], [4.44, 7.4, 19.77], [4.43, 7.4, 21.87], [2.95, 5.92, 21.88], [2.95, 5.92, 24.0], [4.42, 7.41, 23.98], [2.96, 8.88, 7.21], [4.44, 10.36, 7.19], [4.44, 10.36, 9.29], [2.96, 8.88, 9.31], [5.92, 11.84, 11.39], [4.44, 10.36, 11.41], [4.44, 10.36, 13.49], [2.96, 11.84, 13.49], [2.96, 8.88, 15.58], [4.44, 10.36, 15.58], [4.44, 10.36, 17.67], [5.92, 8.88, 17.67], [2.96, 8.88, 19.77], [4.44, 10.36, 19.77], [4.44, 10.36, 21.87], [2.96, 8.88, 21.86], [2.95, 8.88, 23.93], [4.45, 10.36, 24.01], [2.96, 11.84, 7.21], [4.44, 13.32, 7.19], [4.44, 13.32, 9.29], [2.96, 11.84, 9.31], [5.92, 14.8, 11.39], [4.44, 13.32, 11.41], [4.44, 13.32, 13.49], [2.96, 14.8, 13.49], [2.96, 11.84, 15.58], [4.44, 13.32, 15.58], [4.44, 13.32, 17.67], [5.92, 11.84, 17.67], [2.96, 11.84, 19.77], [4.44, 13.32, 19.77], [4.44, 13.32, 21.88], [2.97, 11.84, 21.88], [2.97, 11.84, 23.98], [4.46, 13.31, 23.98], [4.77, 13.65, 46.64], [2.22, 13.28, 46.27], [5.17, 13.29, 44.07], [1.81, 13.66, 43.72], [3.94, 14.37, 41.05], [0.58, 14.75, 40.7], [3.53, 14.75, 38.46], [0.98, 14.37, 38.1], [4.77, 13.68, 35.46], [2.22, 13.3, 35.11], [5.17, 13.3, 32.87], [1.81, 13.68, 32.51], [3.93, 14.34, 29.84], [0.57, 14.69, 29.51], [3.48, 14.69, 27.22], [0.92, 14.3, 26.92], [1.22, 1.82, 46.64], [4.58, 1.44, 46.27], [1.62, 1.46, 44.07], [4.17, 1.82, 43.72], [0.39, 2.53, 41.05], [2.94, 2.91, 40.7], [-0.02, 2.91, 38.46], [3.35, 2.53, 38.1], [1.22, 1.84, 35.46], [4.58, 1.47, 35.11], [1.62, 1.47, 32.87], [4.18, 1.84, 32.51], [0.45, 2.48, 29.84], [3.02, 2.83, 29.49], [0.06, 2.85, 27.23], [3.41, 2.47, 26.91], [0.04, 7.74, 46.64], [3.4, 7.36, 46.27], [0.44, 7.37, 44.07], [2.99, 7.74, 43.72], [5.12, 8.45, 41.05], [1.76, 8.83, 40.7], [4.71, 8.83, 38.46], [2.16, 8.45, 38.1], [0.03, 7.76, 35.46], [3.4, 7.38, 35.11], [0.44, 7.39, 32.87], [2.99, 7.76, 32.51], [5.26, 8.38, 29.89], [1.89, 8.77, 29.56], [4.89, 8.76, 27.32], [2.3, 8.38, 27.0], [3.59, 4.78, 46.64], [1.03, 4.4, 46.27], [3.99, 4.41, 44.07], [0.62, 4.78, 43.72], [2.76, 5.49, 41.05], [5.31, 5.87, 40.7], [2.35, 5.87, 38.46], [5.71, 5.49, 38.1], [3.58, 4.8, 35.46], [1.03, 4.43, 35.11], [3.99, 4.43, 32.87], [0.63, 4.8, 32.51], [2.9, 5.42, 29.86], [5.47, 5.78, 29.52], [2.53, 5.8, 27.27], [5.86, 5.43, 26.96], [2.4, 10.7, 46.64], [5.77, 10.32, 46.27], [2.8, 10.33, 44.07], [5.36, 10.7, 43.72], [1.57, 11.41, 41.05], [4.13, 11.79, 40.7], [1.16, 11.79, 38.46], [4.53, 11.41, 38.1], [2.4, 10.72, 35.46], [5.77, 10.34, 35.11], [2.81, 10.34, 32.87], [5.36, 10.72, 32.51], [1.59, 11.37, 29.87], [4.13, 11.75, 29.57], [1.13, 11.74, 27.28], [4.49, 11.31, 26.99]], "largest_force_eV_per_A": 0.02}, "run_times": ["structure search with the learned potential PET-MAD and D3 (260 atoms): 339 s on 16 vCPUs (AMD EPYC).", "r²SCAN+rVV10 potentials and edges of a bulk crystal in our DFT code, 2 runs (2 to 8 atoms): 6 to 8 s each on 16 vCPUs (Intel Xeon).", "HSE06 band edges of a bulk crystal in our DFT code, 2 runs (2 to 8 atoms): 4 to 20 s each on 16 vCPUs (AMD EPYC, Intel Xeon).", "r²SCAN+rVV10 relaxation of a slab in our DFT code, 3 runs (80 to 260 atoms): 145 to 3,437 s each on 16 vCPUs (AMD EPYC, Intel Xeon).", "r²SCAN+rVV10 single point of a slab in our DFT code, 3 runs (80 to 260 atoms): 69 to 684 s each on 16 vCPUs (Intel Xeon)."]}